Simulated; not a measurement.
{"material": "P6₃/mmc MnBi(10-10) on Fm-3m LiCl(100)", "family": "metals on semiconductors and insulators", "design": {"substrate": "LiCl", "film": "MnBi", "fit": 1}, "method": "One abrupt interface between two stoichiometric slabs in vacuum, at 0 K, with the film strained to the substrate. Indices are on the axes of each space group's standard setting. Each crystal was relaxed beforehand in r²SCAN+rVV10 in VASP. The learned potential PET-MAD ranked its faces and endings, and with D3 chose the arrangement, and but for magnetic metals and some other magnets set the film's thinning and inner displacements and each slab's far face, which DFT holds as they are. r²SCAN+rVV10 in our DFT code (PAW, 480 eV, dipole correction) relaxed up to 6 Å on each side of the interface, and the same atoms of each slab alone, for up to three pairs of endings. The values are those of the pair with the highest work of separation less the cost of its two cuts, which is the potential's less what the bare slabs gain in DFT. Band edges are those of the unstrained bulk crystals in HSE06, plus any spin–orbit shift from r²SCAN in VASP, lined up by the atoms' potentials in each slab's middle, and followed to the interface along any field there.", "check_against_measurements": {"summary": "The barriers were compared with published measurements on 249 pairs, whatever face was measured and with a pair's two barriers related by its measured gap, and were 0.45 eV off for electrons and 0.53 for holes (root mean square), with the largest misses on wide gaps. Their differences between two substrates under one metal beat predicting none, though for electrons only narrowly without the gaps of over 5 eV, but those between two metals on one substrate didn't: they were 0.44 eV off against 0.38, though 70% of those measured at 0.2 eV or more had the right sign. The works were compared with those of 62 pairs, mostly from liquid drops on ceramics or glass and then raised by 28% (the median by which the solid metals' calculated surface energies exceed their liquids' measured surface tensions), and were 0.76 J/m² too high on average, most of all on nitrides, SiC and diamond, and their differences were worse than predicting none (1.04 against 0.54 J/m²). The dipole is unchecked. Where two metals' barriers were calculated to differ by 0.65 eV or more, the measured difference was typically a third of that, so a ranking of metals is the calculation's, and may not hold in real contacts. The 25 electron barriers that were calculated at 0.6 eV or less, with 1.5 eV or more for holes, were 0.5 eV too low on average. About a fifth of the library was added after this comparison: most of its magnets, ordered alloys and semimetals, every crystal of over 24 atoms, and those with Pr, Nd or a noble gas. Eleven electron barriers with those metals, seven of them Cr's, were then 0.77 eV off, or 0.43 without Cr on BN, which was 2.2 eV too low. Three more were stopped unfinished.", "properties": {"electron barrier": {"bar": "missed, with an error in a change of substrate of 0.63 eV, against a bar of 0.40 and 1.31 for predicting no change", "least_change_taken_as_resolved": "0.65 eV"}, "hole barrier": {"bar": "missed, with an error in a change of substrate of 0.80 eV, against a bar of 0.40 and 1.71 for predicting no change", "least_change_taken_as_resolved": "0.8 eV"}}, "failed": {"a barrier's change between two metals on one substrate": "an error of 0.44 eV, against a bar of 0.40 and 0.38 for predicting no change", "work of separation": "an error in a change of 1.04 J/m², against a bar of 0.45 and 0.54 for predicting no change"}}, "known_limit": "Against measurements of liquid metals on crystals with a gap, this method's works of separation did worse than predicting no change. They are those of ideal, clean faces, and can be many times the measured ones, above all on diamond, SiC and nitrides. Our DFT code often warns that a k-mesh, which is shifted off Γ, lacks the crystal's symmetry. For 107 bulk crystals with that warning, the HSE06 gaps were within 0.1 eV of VASP's. Its effect on the slabs is untested.", "warnings": ["r²SCAN often makes a magnetic metal's moments too large, as it may MnBi's.", "Nothing tests how far the two crystals would react in time, or whether this interface could be grown. Other faces, endings or oxygen contents can give very different values."], "substrate": {"formula": "LiCl", "space_group": "Fm-3m", "lattice_lengths_A": [5.083, 5.083, 5.083], "face": "(100)", "cells_in_the_ending": 1, "outer_planes_before_relaxing": "LiCl, LiCl at 2.5 Å", "on_the_relaxed_bare_face": "each element's outermost atom lies at a depth of 0.0 Å for Cl and 0.2 Å for Li", "hse06_gap_eV": 7.89, "r2scan_rvv10_gap_without_spin_orbit_coupling_eV": 7.33, "spin_orbit_coupling_included": false, "bare_ionisation_energy_eV": 7.85, "bare_electron_affinity_eV": -0.04}, "film": {"formula": "MnBi", "space_group": "P6_3/mmc", "lattice_lengths_A": [4.28, 4.28, 5.998], "face": "(10-10)", "cells_in_the_ending": 1, "outer_planes_before_relaxing": "Bi, Mn₂ at 1.2 Å, Bi at 2.5 Å", "on_the_relaxed_bare_face": "each element's outermost atom lies at a depth of 0.0 Å for Bi and 1.3 Å for Mn", "note": "The lattice lengths are the unstrained crystal's, and the bare levels the strained film's.", "bare_work_function_eV": 4.4}, "fit": "3 cells of MnBi(10-10) on 6 of LiCl(100), with [1-21-3] along [011], in 77.5 Å² and 144 atoms; the film is strained by +3.2% and −2.5% in the plane and −0.4% along its normal", "values": {"electron_barrier_eV": 4.31, "hole_barrier_eV": 3.59, "work_of_separation_J_per_m2": 0.21, "shortest_distance_across_A": 3.39, "interface_dipole_eV": 0.14}, "standard_errors": {}, "definitions": {"electron_barrier_eV": "The substrate's conduction edge less the Fermi level.", "hole_barrier_eV": "The Fermi level less the substrate's valence edge.", "work_of_separation_J_per_m2": "The energy to part the interface into two relaxed slabs, with the film still strained.", "shortest_distance_across_A": "The shortest distance between an atom of the substrate and one of the film.", "interface_dipole_eV": "How far joining raises the film's levels against the substrate's, from where a common vacuum level puts them."}, "search": ["the learned potential PET-MAD, with D3's dispersion, relaxed 32 placings, and has a work of separation of 0.26 J/m² for this one", "LiCl ends, before relaxing and in one cell of its face, in LiCl, LiCl at 2.5 Å", "MnBi ends, before relaxing and in one cell of its face, in Bi, Mn₂ at 1.2 Å, Bi at 2.5 Å", "the potential has no spin, and was given Ti in place of Mn", "in the search, magnetic MnBi kept its bulk's structure throughout"], "other_endings": [], "bonding": "shortest distance across 3.39 Å (Bi–Li, the film's atom first); contacts within 1.17 times their covalent radii and 0.7 Å of both atoms' shortest: none", "magnetism": ["bulk MnBi is ferromagnetic, with 4.0 µB on Mn and 3.9 µB for each formula unit, which came lowest from 6 collinear starts in VASP's r²SCAN before it was relaxed, by 113 meV for each magnetic atom; longer and non-collinear orders weren't tried, and the real crystal's may differ", "in our DFT code's spheres, which differ from VASP's, its magnetic atoms nearest the interface have 4.2 µB on Mn, against 4.2 µB on Mn at the bare face; inside the slab they have 4.0 µB on Mn", "with spins started as in the bulk, the joined cell has 94.1 µB, and its parts 94.1"], "moments_of_the_structures_atoms_bohr_magnetons": [-0.0, 0.0, -0.0, -0.0, 0.0, 0.0, 0.0, -0.0, -0.0, -0.0, -0.0, -0.0, -0.0, -0.0, -0.0, -0.01, 0.0, 0.0, -0.0, -0.0, 0.0, 0.0, -0.0, -0.0, -0.0, -0.0, -0.0, -0.0, -0.0, -0.0, -0.0, -0.01, 0.0, 0.0, 0.0, -0.0, 0.0, 0.0, -0.0, 0.0, -0.0, -0.0, -0.0, -0.0, -0.0, -0.0, 0.0, -0.0, -0.0, 0.0, -0.0, -0.0, -0.0, 0.0, 0.0, 0.0, -0.0, -0.0, -0.0, -0.0, -0.0, -0.0, 0.0, -0.01, -0.0, 0.0, 0.0, -0.0, 0.0, 0.0, 0.0, 0.0, -0.0, -0.0, -0.0, -0.0, -0.0, -0.0, -0.0, -0.01, -0.0, 0.0, 0.0, -0.0, 0.0, 0.0, 0.0, 0.0, -0.0, -0.0, -0.0, -0.0, -0.0, -0.0, -0.0, -0.01, -0.23, 4.19, 4.19, -0.16, -0.16, 4.04, 4.04, -0.16, -0.16, 4.05, 4.05, -0.15, -0.16, 4.15, 4.15, -0.22, -0.23, 4.19, 4.19, -0.16, -0.16, 4.04, 4.04, -0.16, -0.16, 4.05, 4.05, -0.15, -0.16, 4.15, 4.15, -0.22, -0.23, 4.19, 4.19, -0.16, -0.16, 4.04, 4.04, -0.16, -0.16, 4.05, 4.05, -0.15, -0.16, 4.15, 4.15, -0.21], "structure": {"cell_A": [[7.188, 0.0, 0.0], [0.0, 10.782, 0.0], [0.0, 0.0, 48.0]], "symbols": "Li Cl Li Cl Li Cl Li Cl Li Cl Li Cl Li Cl Li Cl Li Cl Li Cl Li Cl Li Cl Li Cl Li Cl Li Cl Li Cl Li Cl Li Cl Li Cl Li Cl Li Cl Li Cl Li Cl Li Cl Li Cl Li Cl Li Cl Li Cl Li Cl Li Cl Li Cl Li Cl Li Cl Li Cl Li Cl Li Cl Li Cl Li Cl Li Cl Li Cl Li Cl Li Cl Li Cl Li Cl Li Cl Li Cl Li Cl Li Cl Bi Mn Mn Bi Bi Mn Mn Bi Bi Mn Mn Bi Bi Mn Mn Bi Bi Mn Mn Bi Bi Mn Mn Bi Bi Mn Mn Bi Bi Mn Mn Bi Bi Mn Mn Bi Bi Mn Mn Bi Bi Mn Mn Bi Bi Mn Mn Bi", "substrate_atoms": 96, "positions_from_the_learned_potential_A": [[1.8, 1.8, 6.87], [0.0, 10.78, 6.69], [0.01, 0.01, 9.23], [1.8, 1.79, 9.3], [1.8, 1.8, 11.82], [0.0, 0.0, 11.82], [0.0, 0.0, 14.36], [1.8, 1.8, 14.36], [1.8, 1.8, 16.9], [0.0, 0.0, 16.9], [0.0, 0.0, 19.44], [1.8, 1.8, 19.44], [1.8, 1.8, 21.99], [0.0, 0.0, 21.97], [7.18, 0.0, 24.37], [1.79, 1.78, 24.55], [1.8, 5.39, 6.87], [0.0, 3.59, 6.69], [0.01, 3.6, 9.23], [1.8, 5.39, 9.3], [1.8, 5.39, 11.82], [-0.0, 3.59, 11.82], [-0.0, 3.59, 14.36], [1.8, 5.39, 14.36], [1.8, 5.39, 16.9], [-0.0, 3.59, 16.9], [-0.0, 3.59, 19.44], [1.8, 5.39, 19.44], [1.79, 5.39, 21.99], [7.18, 3.59, 21.97], [7.16, 3.6, 24.37], [1.79, 5.4, 24.55], [1.8, 8.99, 6.87], [0.0, 7.19, 6.69], [0.01, 7.19, 9.23], [1.8, 8.98, 9.3], [1.8, 8.98, 11.82], [-0.0, 7.19, 11.82], [-0.0, 7.19, 14.36], [1.8, 8.98, 14.36], [1.8, 8.98, 16.9], [-0.0, 7.19, 16.9], [-0.0, 7.19, 19.44], [1.8, 8.98, 19.44], [1.8, 8.99, 22.0], [0.0, 7.19, 21.97], [7.18, 7.2, 24.38], [1.79, 8.98, 24.61], [5.39, 1.8, 6.87], [3.6, 10.78, 6.69], [3.6, 0.01, 9.23], [5.39, 1.79, 9.3], [5.39, 1.8, 11.82], [3.59, -0.0, 11.82], [3.59, -0.0, 14.36], [5.39, 1.8, 14.36], [5.39, 1.8, 16.9], [3.59, -0.0, 16.9], [3.59, -0.0, 19.44], [5.39, 1.8, 19.44], [5.39, 1.8, 22.0], [3.59, 0.0, 21.97], [3.58, 10.78, 24.37], [5.38, 1.81, 24.61], [5.39, 5.39, 6.87], [3.6, 3.59, 6.69], [3.6, 3.6, 9.23], [5.39, 5.39, 9.3], [5.39, 5.39, 11.82], [3.59, 3.59, 11.82], [3.59, 3.59, 14.36], [5.39, 5.39, 14.36], [5.39, 5.39, 16.9], [3.59, 3.59, 16.9], [3.59, 3.59, 19.44], [5.39, 5.39, 19.44], [5.39, 5.4, 22.0], [3.6, 3.59, 21.97], [3.6, 3.6, 24.37], [5.39, 5.38, 24.58], [5.39, 8.99, 6.87], [3.6, 7.19, 6.69], [3.6, 7.19, 9.23], [5.39, 8.98, 9.3], [5.39, 8.98, 11.82], [3.59, 7.19, 11.82], [3.59, 7.19, 14.36], [5.39, 8.98, 14.36], [5.39, 8.98, 16.9], [3.59, 7.19, 16.9], [3.59, 7.19, 19.44], [5.39, 8.98, 19.44], [5.39, 8.98, 21.99], [3.58, 7.18, 21.97], [3.56, 7.2, 24.37], [5.39, 8.98, 24.5], [2.87, 10.62, 41.31], [2.87, 2.53, 40.08], [5.27, 0.74, 40.08], [0.48, 1.64, 38.85], [4.07, 1.64, 37.62], [4.07, 4.33, 36.39], [6.47, 2.53, 36.39], [6.47, 10.62, 35.16], [2.87, 10.62, 33.93], [2.87, 2.53, 32.7], [5.27, 0.74, 32.7], [0.48, 1.64, 31.46], [4.07, 1.64, 30.23], [1.67, 0.74, 29.0], [4.07, 9.72, 29.0], [6.47, 10.62, 27.77], [5.27, 3.43, 41.31], [5.27, 6.13, 40.08], [0.48, 4.33, 40.08], [2.87, 5.23, 38.85], [6.47, 5.23, 37.62], [6.47, 7.93, 36.39], [1.67, 6.13, 36.39], [1.67, 3.43, 35.16], [5.27, 3.43, 33.93], [5.27, 6.13, 32.7], [0.48, 4.33, 32.7], [2.87, 5.23, 31.46], [6.47, 5.23, 30.23], [4.07, 4.33, 29.0], [6.47, 2.53, 29.0], [1.67, 3.43, 27.77], [0.48, 7.03, 41.31], [0.48, 9.72, 40.08], [2.87, 7.93, 40.08], [5.27, 8.82, 38.85], [1.67, 8.82, 37.62], [1.67, 0.74, 36.39], [4.07, 9.72, 36.39], [4.07, 7.03, 35.16], [0.48, 7.03, 33.93], [0.48, 9.72, 32.7], [2.87, 7.93, 32.7], [5.27, 8.82, 31.46], [1.67, 8.82, 30.23], [6.47, 7.93, 29.0], [1.67, 6.13, 29.0], [4.07, 7.03, 27.77]], "relaxed_positions_A": [[1.8, 1.8, 6.87], [0.0, 10.78, 6.69], [0.01, 0.01, 9.23], [1.8, 1.79, 9.3], [1.8, 1.8, 11.82], [0.0, 0.0, 11.82], [0.0, 0.0, 14.36], [1.8, 1.8, 14.36], [1.8, 1.8, 16.9], [0.0, 0.0, 16.9], [0.0, 0.0, 19.44], [1.8, 1.8, 19.44], [1.79, 1.8, 22.0], [-0.0, -0.0, 21.97], [7.19, -0.0, 24.41], [1.79, 1.78, 24.52], [1.8, 5.39, 6.87], [0.0, 3.59, 6.69], [0.01, 3.6, 9.23], [1.8, 5.39, 9.3], [1.8, 5.39, 11.82], [0.0, 3.59, 11.82], [0.0, 3.59, 14.36], [1.8, 5.39, 14.36], [1.8, 5.39, 16.9], [0.0, 3.59, 16.9], [0.0, 3.59, 19.44], [1.8, 5.39, 19.44], [1.8, 5.39, 22.01], [7.18, 3.59, 21.96], [7.17, 3.6, 24.41], [1.79, 5.4, 24.54], [1.8, 8.99, 6.87], [0.0, 7.19, 6.69], [0.01, 7.19, 9.23], [1.8, 8.98, 9.3], [1.8, 8.98, 11.82], [0.0, 7.19, 11.82], [0.0, 7.19, 14.36], [1.8, 8.98, 14.36], [1.8, 8.98, 16.9], [0.0, 7.19, 16.9], [0.0, 7.19, 19.44], [1.8, 8.98, 19.44], [1.79, 8.99, 22.03], [0.0, 7.19, 21.96], [7.18, 7.19, 24.39], [1.79, 8.99, 24.59], [5.39, 1.8, 6.87], [3.6, 10.78, 6.69], [3.6, 0.01, 9.23], [5.39, 1.79, 9.3], [5.39, 1.8, 11.82], [3.59, 0.0, 11.82], [3.59, 0.0, 14.36], [5.39, 1.8, 14.36], [5.39, 1.8, 16.9], [3.59, 0.0, 16.9], [3.59, 0.0, 19.44], [5.39, 1.8, 19.44], [5.39, 1.8, 22.02], [3.59, -0.0, 21.96], [3.59, 10.78, 24.4], [5.37, 1.81, 24.57], [5.39, 5.39, 6.87], [3.6, 3.59, 6.69], [3.6, 3.6, 9.23], [5.39, 5.39, 9.3], [5.39, 5.39, 11.82], [3.59, 3.59, 11.82], [3.59, 3.59, 14.36], [5.39, 5.39, 14.36], [5.39, 5.39, 16.9], [3.59, 3.59, 16.9], [3.59, 3.59, 19.44], [5.39, 5.39, 19.44], [5.39, 5.39, 22.02], [3.59, 3.59, 21.96], [3.59, 3.6, 24.4], [5.4, 5.38, 24.56], [5.39, 8.99, 6.87], [3.6, 7.19, 6.69], [3.6, 7.19, 9.23], [5.39, 8.98, 9.3], [5.39, 8.98, 11.82], [3.59, 7.19, 11.82], [3.59, 7.19, 14.36], [5.39, 8.98, 14.36], [5.39, 8.98, 16.9], [3.59, 7.19, 16.9], [3.59, 7.19, 19.44], [5.39, 8.98, 19.44], [5.39, 8.98, 22.0], [3.59, 7.19, 21.97], [3.57, 7.19, 24.41], [5.38, 8.98, 24.52], [2.87, 10.62, 41.32], [2.87, 2.53, 40.09], [5.27, 0.74, 40.09], [0.47, 1.64, 38.86], [4.07, 1.64, 37.63], [4.07, 4.33, 36.4], [6.46, 2.53, 36.4], [6.46, 10.62, 35.17], [2.87, 10.62, 33.94], [2.88, 2.53, 32.69], [5.25, 0.74, 32.69], [0.47, 1.64, 31.54], [4.07, 1.65, 30.14], [1.61, 0.78, 29.04], [4.14, 9.7, 29.04], [6.47, 10.62, 27.77], [5.27, 3.43, 41.32], [5.27, 6.13, 40.09], [0.47, 4.33, 40.09], [2.87, 5.23, 38.86], [6.46, 5.23, 37.63], [6.46, 7.92, 36.4], [1.67, 6.13, 36.4], [1.67, 3.43, 35.17], [5.27, 3.43, 33.94], [5.28, 6.12, 32.69], [0.46, 4.33, 32.69], [2.87, 5.23, 31.54], [6.47, 5.23, 30.13], [4.01, 4.38, 29.03], [6.53, 2.5, 29.03], [1.67, 3.45, 27.78], [0.47, 7.03, 41.32], [0.47, 9.72, 40.09], [2.87, 7.92, 40.09], [5.27, 8.82, 38.86], [1.67, 8.82, 37.63], [1.67, 0.74, 36.4], [4.07, 9.72, 36.4], [4.07, 7.03, 35.17], [0.47, 7.03, 33.94], [0.49, 9.72, 32.69], [2.86, 7.93, 32.68], [5.27, 8.82, 31.54], [1.67, 8.83, 30.13], [6.4, 7.96, 29.04], [1.74, 6.11, 29.04], [4.07, 7.04, 27.77]], "largest_force_eV_per_A": 0.033}, "run_times": ["structure search with the learned potential PET-MAD and D3 (144 atoms): 124 s on 16 vCPUs (AMD EPYC).", "r²SCAN+rVV10 potentials and edges of a bulk crystal in our DFT code (2 atoms): 7 s on 16 vCPUs (AMD EPYC).", "HSE06 band edges of a bulk crystal in our DFT code (2 atoms): 4 s on 16 vCPUs (AMD EPYC).", "r²SCAN+rVV10 relaxation of a slab in our DFT code, 3 runs (48 to 144 atoms): 35 to 452 s each on 16 vCPUs (AMD EPYC).", "r²SCAN+rVV10 single point of a slab in our DFT code (144 atoms): 452 s on 60 vCPUs (Intel Xeon).", "r²SCAN+rVV10 single point of a slab in our DFT code, 2 runs (48 to 96 atoms): 64 to 155 s each on 16 vCPUs (AMD EPYC)."]}